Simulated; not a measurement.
{"formula": "FrIF4", "space_group": "I4/mcm", "property": "effective masses", "method": {"name": "r²SCAN without spin–orbit coupling or phonons, as the bare bands' conductivity masses, averaged over each edge's carriers at 300 K", "program": "The DFT code and BoltzTraP2 26.3.1"}, "notes": ["A carrier's mass is the harmonic mean over directions.", "The distance to the next band is the least at one k-point, among the states within 0.1 eV of the edge.", "A density-of-states mass gives the effective density of states at 300 K, and can lie under the conductivity mass where a band isn't parabolic.", "Spin–orbit coupling on its heavy atoms can change the masses markedly.", "Spin–orbit coupling splits a degenerate valence top, and can make the holes' density-of-states mass lighter.", "Coordinates of k are in the reciprocal axes of the conventional cell.", "The remaining notes are on the crystal's structure and ground state.", "Nearly all the compounds of Fr from which the hull is built are copies of like elements' compounds, so a missing competing phase is likelier than usual.", "The gap of a halide in r²SCAN is typically 25 to 35% too narrow, by our tests."], "caution": "Some of these results are doubtful; see the notes after them.", "structure": {"cell": {"a": 6.953, "c": 12.525}, "sites": [["Fr", "4a", 0, 0, 0.25], ["I", "4d", 0, 0.5, 0], ["F", "16l", 0.1461, 0.6461, 0.1154]], "relaxed_in": "r²SCAN", "starting_structure": "a guess, made by putting other elements into another crystal's structure, with its cell estimated from like compounds, by learned potentials and a fit to DFT's volumes"}, "values": {"electron_mass_mₑ": 0.98, "electron_masses_by_direction_mₑ": {"in the ab plane": 0.95, "along c": 1.0}, "electron_density_of_states_mass_mₑ": 0.94, "effective_density_of_conduction_states_at_300_K_per_cm3": 2.3e+19, "conduction_bottom_at": "zone-boundary point k = (0, 0, 1)", "distance_to_the_next_conduction_band_eV": 0.54, "hole_mass_mₑ": 34, "hole_masses_by_direction_mₑ": {"in the ab plane": 50, "along c": 20}, "hole_density_of_states_mass_mₑ": 22, "effective_density_of_valence_states_at_300_K_per_cm3": 2.6e+21, "valence_top_at": "Γ", "distance_to_the_next_valence_band_eV": 0.0}, "ground_state": {"method": "r²SCAN", "program": "dft", "energy_above_hull_meV_per_atom": 0, "magnetic_order": "none"}, "notes_on_the_results": {"notes": ["Two bands meet at the valence top, to within 5 meV."], "on_the_method": {"known_error": "We have no test on bands as narrow as its holes', whose masses depend strongly on the functional, and whose real carriers often hop as small polarons, while in our tests the electrons' masses of 12 semiconductors were 8% off HSE06's."}}, "run_times": {"this_property": ["r²SCAN single point with band energies, 2 runs (12 atoms, 32 k-points): 10 s (bands at 27 k-points) and 11 s (bands at 45 k-points) on 4 vCPUs (AMD EPYC).", "r²SCAN single point with band energies, 3 runs (12 atoms, 32 k-points): from 17 s (bands at 101 k-points) to 47 s (bands at 320 k-points) on 16 vCPUs (Intel Xeon), summing to 1.7 min.", "BoltzTraP2, band interpolation and Boltzmann transport (12 atoms, 4 bands, 133 irreducible k-points): 4 s on 4 vCPUs (AMD EPYC).", "Together these used 29 vCPU-minutes."]}}